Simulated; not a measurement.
{"material": "I4/mmm Ca₄Bi₂O(001) on P4₂/mnm SnO₂(100)", "family": "junctions of semiconductors and insulators", "design": {"substrate": "SnO2", "film": "Ca4Bi2O", "fit": 1}, "method": "One abrupt interface between two stoichiometric slabs in vacuum, at 0 K, with the film strained to the substrate. Indices are on the axes of each space group's standard setting. Each crystal was relaxed beforehand in r²SCAN+rVV10 in VASP. The learned potential PET-MAD ranked its faces and endings, and with D3 chose the arrangement, and but for magnetic metals and some other magnets set the film's thinning and inner displacements and each slab's far face, which DFT holds as they are. r²SCAN+rVV10 in our DFT code (PAW, 480 eV, dipole correction) relaxed up to 6 Å on each side of the interface, and the same atoms of each slab alone, for up to three pairs of endings. The values are those of the pair with the highest work of separation less the cost of its two cuts, which is the potential's less what the bare slabs gain in DFT. Band edges are those of the unstrained bulk crystals in HSE06, plus any spin–orbit shift from r²SCAN in VASP, lined up by the atoms' potentials in each slab's middle, and followed to the interface along any field there.", "check_against_measurements": {"summary": "The valence offsets were compared with published measurements on 103 pairs, whatever face was measured, and the conduction offsets on 40, many of them derived from measured gaps. They were 0.91 and 0.93 eV off (root mean square). Half of the valence offsets were within 0.38 eV, but 19 missed by over 1 eV, and the worst by 3.9 eV. Sorted afterwards, those with a face that is said to be made neutral by a partly filled plane, or with a warning of a field, did no better than predicting no change, and those with a gap of over 6 eV were about 1.2 eV off. The work and the dipole are unchecked. About a fifth of the library was added after this comparison: most of its magnets, ordered alloys and semimetals, every crystal of over 24 atoms, and those with Pr, Nd or a noble gas.", "properties": {"valence offset": {"bar": "missed, with a mean error in a change of 0.92 eV, against a bar of 0.35 and 1.76 for predicting no change", "least_change_taken_as_resolved": "0.95 eV"}, "conduction offset": {"bar": "missed, with a mean error in a change of 0.70 eV, against a bar of 0.35 and 1.42 for predicting no change", "least_change_taken_as_resolved": "0.95 eV"}}}, "known_limit": "Our DFT code often warns that a k-mesh, which is shifted off Γ, lacks the crystal's symmetry. For 107 bulk crystals with that warning, the HSE06 gaps were within 0.1 eV of VASP's. Its effect on the slabs is untested.", "warnings": ["Nothing tests how far the two crystals would react in time, or whether this interface could be grown. Other faces, endings or oxygen contents can give very different values."], "caution": "Some of these results are doubtful; see the notes after them.", "substrate": {"formula": "SnO2", "space_group": "P4_2/mnm", "lattice_lengths_A": [4.752, 4.752, 3.205], "face": "(100)", "cells_in_the_ending": 1, "outer_planes_before_relaxing": "O, Sn at 0.9 Å, O at 1.8 Å, O at 2.4 Å", "on_the_relaxed_bare_face": "each element's outermost atom lies at a depth of 0.0 Å for O and 1.0 Å for Sn", "hse06_gap_eV": 2.85, "r2scan_rvv10_gap_without_spin_orbit_coupling_eV": 1.75, "spin_orbit_coupling_included": true, "bare_ionisation_energy_eV": 9.29, "bare_electron_affinity_eV": 6.43}, "film": {"formula": "Ca4Bi2O", "space_group": "I4/mmm", "lattice_lengths_A": [4.722, 4.722, 16.466], "face": "(001)", "cells_in_the_ending": 1, "outer_planes_before_relaxing": "Ca, Bi at 0.4 Å, Ca₂O at 2.7 Å", "on_the_relaxed_bare_face": "each element's outermost atom lies at a depth of 0.0 Å for Ca, 0.2 Å for Bi and 2.5 Å for O", "note": "The lattice lengths are the unstrained crystal's, and the bare levels the strained film's.", "hse06_gap_eV": 0.92, "r2scan_rvv10_gap_without_spin_orbit_coupling_eV": 1.15, "spin_orbit_coupling_included": true, "bare_ionisation_energy_eV": 3.6, "bare_electron_affinity_eV": 2.68}, "fit": "2 cells of Ca₄Bi₂O(001) on 3 of SnO₂(100), with [010] along [010], in 45.7 Å² and 114 atoms; the film is strained by +1.8% and +0.6% in the plane and −0.4% along its normal", "values": {"valence_offset_eV": 3.39, "conduction_offset_eV": 1.46, "work_of_separation_J_per_m2": 1.42, "shortest_distance_across_A": 2.15, "interface_dipole_eV": -2.3, "alignment": "a broken gap (type III), with the lower conduction edge in SnO₂ and the higher valence edge in Ca₄Bi₂O"}, "standard_errors": {"valence_offset_eV": 0.2, "conduction_offset_eV": 0.2, "interface_dipole_eV": 0.2}, "definitions": {"valence_offset_eV": "The film's valence edge less the substrate's.", "conduction_offset_eV": "The film's conduction edge less the substrate's.", "work_of_separation_J_per_m2": "The energy to part the interface into two relaxed slabs, with the film still strained.", "shortest_distance_across_A": "The shortest distance between an atom of the substrate and one of the film.", "interface_dipole_eV": "How far joining raises the film's levels against the substrate's, from where a common vacuum level puts them.", "standard_errors": "Rough allowances for tied endings, a field in a slab, charge in r²SCAN's bands or a semimetal's gap on the k-mesh. They aren't statistical, and leave out the method's own error."}, "search": ["the learned potential PET-MAD, with D3's dispersion, relaxed 32 placings, and has a work of separation of 1.39 J/m² for this one", "SnO₂ ends, before relaxing and in one cell of its face, in O, Sn at 0.9 Å, O at 1.8 Å, O at 2.4 Å", "Ca₄Bi₂O ends, before relaxing and in one cell of its face, in Ca, Bi at 0.4 Å, Ca₂O at 2.7 Å"], "other_endings": [], "bonding": "shortest distance across 2.15 Å (Ca–O, the film's atom first); contacts within 1.17 times their covalent radii and 0.7 Å of both atoms' shortest: Ca–O 6.6 per nm² at 2.15–2.27 Å, Bi–Sn 4.4 per nm² at 3.23–3.24 Å", "structure": {"cell_A": [[0.0, 4.752, 0.0], [-9.614, 0.0, 0.0], [0.0, 0.0, 56.0]], "symbols": "O Sn O O Sn O O Sn O O Sn O O Sn O O Sn O O Sn O O Sn O O Sn O O Sn O O Sn O O Sn O O Sn O O Sn O O Sn O O Sn O O Sn O O Sn O O Sn O O Sn O O Sn O O Sn O O Sn O O Sn O Ca Bi Ca Ca O Bi Ca Ca Bi Ca Ca O Bi Ca Ca Bi Ca Ca O Bi Ca Ca Bi Ca Ca O Bi Ca Ca Bi Ca Ca O Bi Ca Ca Bi Ca Ca O Bi Ca", "substrate_atoms": 72, "positions_from_the_learned_potential_A": [[-6.41, 1.73, 6.95], [-4.81, 2.32, 7.98], [-6.41, 3.43, 8.84], [-4.81, 0.97, 9.5], [-6.41, 0.01, 10.38], [-4.81, 3.82, 11.29], [-6.41, 1.45, 11.84], [-4.81, 2.38, 12.75], [-6.41, 3.3, 13.68], [-4.81, 0.92, 14.21], [-6.41, 0.0, 15.13], [-4.81, 3.83, 16.05], [-6.41, 1.45, 16.58], [-4.81, 2.38, 17.51], [-6.41, 3.3, 18.43], [-4.81, 0.92, 18.96], [-6.41, 0.0, 19.88], [-4.81, 3.82, 20.83], [-6.37, 1.43, 21.41], [-4.81, 2.43, 22.36], [-6.44, 3.39, 23.21], [-4.8, 1.06, 23.95], [-6.45, 4.74, 24.79], [-4.8, 3.78, 25.58], [-3.21, 1.73, 6.95], [-1.6, 2.32, 7.98], [-3.2, 3.43, 8.84], [-1.6, 0.97, 9.5], [-3.21, 0.01, 10.38], [-1.6, 3.82, 11.29], [-3.2, 1.45, 11.84], [-1.6, 2.38, 12.75], [-3.2, 3.3, 13.68], [-1.6, 0.92, 14.21], [-3.2, 0.0, 15.13], [-1.6, 3.83, 16.05], [-3.2, 1.45, 16.58], [-1.6, 2.38, 17.51], [-3.2, 3.3, 18.43], [-1.6, 0.92, 18.96], [-3.2, 0.0, 19.88], [-1.62, 3.82, 20.78], [-3.25, 1.42, 21.41], [-1.65, 2.38, 22.2], [-3.18, 3.39, 23.2], [-1.62, 1.1, 23.82], [-3.16, 4.73, 24.78], [-1.4, 3.84, 25.46], [-0.0, 1.73, 6.95], [-8.01, 2.32, 7.98], [-9.61, 3.43, 8.84], [-8.01, 0.97, 9.5], [-0.0, 0.01, 10.38], [-8.01, 3.82, 11.29], [-9.61, 1.45, 11.84], [-8.01, 2.38, 12.75], [0.0, 3.3, 13.68], [-8.01, 0.92, 14.21], [0.0, 0.0, 15.13], [-8.01, 3.83, 16.05], [0.0, 1.45, 16.58], [-8.01, 2.38, 17.51], [0.0, 3.3, 18.43], [-8.01, 0.92, 18.96], [0.0, 0.0, 19.88], [-8.0, 3.82, 20.78], [-9.61, 1.36, 21.42], [-7.97, 2.38, 22.2], [-0.0, 3.32, 22.95], [-7.99, 1.1, 23.82], [-0.0, 4.74, 24.3], [-8.23, 3.84, 25.46], [-4.79, 3.41, 49.05], [-2.39, 1.03, 48.92], [-4.79, 1.03, 46.55], [-2.39, 3.41, 46.56], [-4.79, 3.41, 46.61], [-2.38, 1.04, 44.25], [-4.79, 3.41, 43.89], [-2.38, 1.04, 41.02], [-4.79, 3.41, 40.66], [-2.38, 3.41, 38.35], [-4.79, 1.04, 38.36], [-2.38, 1.04, 38.36], [-4.79, 3.41, 36.05], [-2.38, 1.04, 35.69], [-4.79, 3.41, 32.82], [-2.38, 1.04, 32.46], [-4.79, 1.04, 30.27], [-2.36, 3.42, 30.22], [-4.79, 3.42, 30.36], [-2.46, 1.05, 27.86], [-0.0, 3.37, 27.17], [-9.6, 3.41, 49.05], [-7.2, 1.03, 48.92], [-9.6, 1.03, 46.55], [-7.19, 3.41, 46.56], [-9.6, 3.41, 46.61], [-7.19, 1.04, 44.25], [-9.59, 3.41, 43.89], [-7.19, 1.04, 41.02], [-9.59, 3.41, 40.66], [-7.19, 3.41, 38.35], [-9.6, 1.04, 38.36], [-7.19, 1.04, 38.36], [-9.59, 3.41, 36.05], [-7.19, 1.04, 35.69], [-9.59, 3.41, 32.82], [-7.19, 1.04, 32.46], [-9.59, 1.03, 30.13], [-7.22, 3.42, 30.21], [-9.6, 3.4, 30.4], [-7.12, 1.06, 27.84], [-4.78, 3.38, 27.71]], "relaxed_positions_A": [[-6.41, 1.73, 6.95], [-4.81, 2.32, 7.98], [-6.41, 3.43, 8.84], [-4.81, 0.97, 9.5], [-6.41, 0.01, 10.38], [-4.81, 3.82, 11.29], [-6.41, 1.45, 11.84], [-4.81, 2.38, 12.75], [-6.41, 3.3, 13.68], [-4.81, 0.92, 14.21], [-6.41, 0.0, 15.13], [-4.81, 3.83, 16.05], [-6.41, 1.45, 16.58], [-4.81, 2.38, 17.51], [-6.41, 3.3, 18.43], [-4.81, 0.92, 18.96], [-6.41, 0.0, 19.88], [-4.81, 3.81, 20.81], [-6.37, 1.44, 21.38], [-4.81, 2.42, 22.36], [-6.44, 3.4, 23.17], [-4.81, 1.04, 23.92], [-6.45, 4.73, 24.78], [-4.8, 3.75, 25.53], [-3.21, 1.73, 6.95], [-1.6, 2.32, 7.98], [-3.2, 3.43, 8.84], [-1.6, 0.97, 9.5], [-3.21, 0.01, 10.38], [-1.6, 3.82, 11.29], [-3.2, 1.45, 11.84], [-1.6, 2.38, 12.75], [-3.2, 3.3, 13.68], [-1.6, 0.92, 14.21], [-3.2, 0.0, 15.13], [-1.6, 3.83, 16.05], [-3.2, 1.45, 16.58], [-1.6, 2.38, 17.51], [-3.2, 3.3, 18.43], [-1.6, 0.92, 18.96], [-3.2, 0.0, 19.88], [-1.62, 3.8, 20.75], [-3.24, 1.44, 21.38], [-1.64, 2.38, 22.21], [-3.18, 3.4, 23.17], [-1.61, 1.08, 23.8], [-3.16, 4.73, 24.78], [-1.4, 3.81, 25.45], [-0.0, 1.73, 6.95], [-8.01, 2.32, 7.98], [-9.61, 3.43, 8.84], [-8.01, 0.97, 9.5], [-0.0, 0.01, 10.38], [-8.01, 3.82, 11.29], [-9.61, 1.45, 11.84], [-8.01, 2.38, 12.75], [0.0, 3.3, 13.68], [-8.01, 0.92, 14.21], [0.0, 0.0, 15.13], [-8.01, 3.83, 16.05], [0.0, 1.45, 16.58], [-8.01, 2.38, 17.51], [0.0, 3.3, 18.43], [-8.01, 0.92, 18.96], [0.0, 0.0, 19.88], [-8.0, 3.8, 20.75], [-9.61, 1.38, 21.38], [-7.97, 2.38, 22.21], [0.0, 3.36, 22.93], [-8.0, 1.08, 23.8], [0.0, 4.73, 24.34], [-8.21, 3.81, 25.45], [-4.8, 3.35, 48.93], [-2.4, 0.97, 48.79], [-4.8, 0.97, 46.43], [-2.4, 3.35, 46.43], [-4.8, 3.34, 46.49], [-2.4, 0.97, 44.13], [-4.8, 3.35, 43.77], [-2.4, 0.97, 40.89], [-4.8, 3.35, 40.53], [-2.39, 3.35, 38.23], [-4.8, 0.97, 38.23], [-2.4, 0.97, 38.23], [-4.8, 3.35, 35.93], [-2.4, 0.97, 35.57], [-4.8, 3.35, 32.7], [-2.4, 0.97, 32.33], [-4.8, 0.97, 30.15], [-2.37, 3.36, 30.09], [-4.8, 3.35, 30.21], [-2.48, 1.0, 27.78], [0.0, 3.28, 27.14], [-9.61, 3.35, 48.93], [-7.21, 0.97, 48.79], [-9.61, 0.97, 46.43], [-7.21, 3.35, 46.43], [-9.61, 3.34, 46.49], [-7.2, 0.97, 44.13], [-9.61, 3.35, 43.77], [-7.2, 0.97, 40.89], [-9.61, 3.35, 40.53], [-7.2, 3.35, 38.23], [-9.61, 0.97, 38.23], [-7.2, 0.97, 38.23], [-9.61, 3.35, 35.93], [-7.2, 0.97, 35.57], [-9.61, 3.35, 32.7], [-7.2, 0.97, 32.33], [-9.61, 0.96, 30.02], [-7.23, 3.36, 30.09], [-9.61, 3.33, 30.22], [-7.12, 1.0, 27.77], [-4.8, 3.3, 27.64]], "largest_force_eV_per_A": 0.057}, "notes_on_the_results": {"warnings": ["In r²SCAN's narrower gaps the two crystals' bands overlap, so charge that passes between them may make the offsets too small."]}, "run_times": ["structure search with the learned potential PET-MAD and D3 (114 atoms): 280 s on 16 vCPUs (AMD EPYC).", "r²SCAN+rVV10 potentials and edges of a bulk crystal in our DFT code, 2 runs (6 to 7 atoms): 6 to 9 s each on 16 vCPUs (Intel Xeon).", "HSE06 band edges of a bulk crystal in our DFT code, 2 runs (6 to 7 atoms): 5 to 7 s each on 16 vCPUs (AMD EPYC).", "r²SCAN+rVV10 relaxation of a slab in our DFT code, 3 runs (42 to 114 atoms): 35 to 415 s each on 16 vCPUs (AMD EPYC, Intel Xeon).", "r²SCAN+rVV10 single point of a slab in our DFT code, 3 runs (42 to 114 atoms): 23 to 165 s each on 16 vCPUs (AMD EPYC, Intel Xeon)."]}